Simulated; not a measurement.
{"subject": "a clean grain boundary", "material": "TaC (rock salt)", "boundary": "Σ5 (001) twist boundary", "method": "Plane-wave PAW DFT in our DFT code, at 0 K, without vibrations or spin–orbit coupling. The cell is a periodic bicrystal of 120 atoms, with two equivalent boundaries about 14 Å apart. r²SCAN relaxed its atoms (to 0.01 eV/Å, from a shaken start in place of the program's test for saddles) and its third vector, with the other two held at r²SCAN's bulk lattice. The boundary's energy is the bicrystal's excess over the perfect crystal, on the same k-points in the plane. The work of separation is the energy to part one boundary into two faces in the same repeat, so it has no plastic work and no larger reconstruction. The faces are as the cut leaves them, and may keep part of the boundary. r²SCAN relaxed the faces on a coarser mesh, and their energy is on the bicrystal's. The values in PBEsol and RPBE are single points on r²SCAN's structures, scaled evenly to each method's own bulk volume. The bicrystal's mesh has 72 k-points, a Gaussian smearing of 0.15 eV is extrapolated to none, and the smooth cutoff's middle is 450 eV in r²SCAN, 450 eV in PBEsol and 450 eV in RPBE. The search for lower electronic states was on for these energies.", "search": "Potentials only proposed the structures. 544 trials, many with annealing, varied the grains' slide and the boundary's number of atoms, in repeats of up to 2 coincidence cells, at the crystal's own composition. Most ran on the learned potential NEP89, and the learned potential PET-MAD ranked the best. The first two searches, which were independent, ended on the same energy. r²SCAN relaxed 4 candidates, and this is the lowest that ended soundly, or the simplest within 0.003 J/m² plus 0.7% of it. The cut is the weakest that the potential found among 85 flat and wavy ones.", "lab_check": "Our energies of conducting compounds' boundaries have no lab check, as we found no usable measurement.", "our_tests": "These are of samples from all our crystals. Of 62 boundaries searched again, about three times as long and from other seeds, 4 fell by 3 to 5% in energy and no other by over 1%. In 30, grains 1.7 times as thick changed the energy by 1.3% on average (at most 6.5%), and the excess volume by 0.03 Å (10% of its mean). Relaxing 13 again, with no symmetry and the program's own tolerances and test for saddles, left 12 within 0.5%, while one grain of the other transformed. On six, VASP's r²SCAN was within 3% of our DFT code's in the work of separation, and in the energy within 4%, or 0.003 J/m² for a twin of 0.02.", "doubts": ["Its work of separation is an upper bound, as a larger repeat or a further search may find a weaker cut."], "geometry": {"disorientation_deg": 36.9, "lower_grain's_directions": {"x": "[310]", "y": "[-130]"}, "r²SCAN_lattice_constants_A": [4.462, 4.462, 4.462], "in_series": ["twist on (001), at 36.9° (the twist angle)"]}, "boundary_energy_J_m2": {"r²SCAN": 2.269, "PBEsol": 2.46, "RPBE": 2.096}, "work_of_separation_J_m2": {"r²SCAN": 0.98, "PBEsol": 1.11, "RPBE": 0.53}, "agreement": "The methods agree on the sign of the boundary's energy, and span 16% of r²SCAN's value. The methods agree on the sign of the work of separation, and span 59% of r²SCAN's value.", "r²SCAN_plain_faces": {"about": "r²SCAN relaxed the perfect crystal's slab, 14 Å thick or more and in its smallest repeat, at the flat cut on this plane that the potential found weakest. Where the grains' planes differ, it's the mean of their two slabs. They weren't rebuilt, and here lie well above the faces that the boundary's own cut leaves. The work to those faces is the work of that cleaving less the boundary's energy.", "work_of_cleaving_the_perfect_crystal_J_m2": 3.37, "work_of_separation_to_those_faces_J_m2": 1.1}, "r²SCAN_form": {"about": "A bond joins unlike atoms within 2.79 Å, so any between like atoms go uncounted. An atom is disturbed if its nearest shells, of twelve or more atoms, lie, as a root mean square, over a tenth of the shortest bond from their places in either grain. A hole's radius is the distance from its middle to the nearest nucleus. Counts are for one boundary.", "excess_volume_A3_per_A2": 0.6, "repeat_in_coincidence_cells": 1, "repeat's_area_A2": 49.8, "the_boundary's_plane_is": "no mirror or glide plane", "disturbed_atoms_per_nm2": 40.2, "net_bonds_missing_per_nm2": 16.1, "bonds_cut_in_separation_per_nm2": 4.0, "shortest_distances_A": {"bicrystal": {"C–C": 3.02, "C–Ta": 2.1, "Ta–Ta": 3.03}, "bulk": {"C–C": 3.16, "C–Ta": 2.23, "Ta–Ta": 3.16}}, "roomiest_hole's_radius_A": {"bicrystal": 2.13, "bulk": 1.93}}, "r²SCAN_sites": {"about": "The 6 most disturbed of the boundary's unlike sites, and then the bulk's.", "columns": ["element", "height_over_the_boundary_A", "in_each_repeat", "bonds", "shortest_bond_A", "mean_bond_A", "voronoi_volume_A3", "bader_charge_e"], "rows": [["Ta", 0.93, 2, 6, 2.14, 2.32, 12.2, 2.03], ["Ta", 1.52, 8, 5, 2.1, 2.22, 12.6, 1.85], ["C", 1.42, 8, 5, 2.17, 2.24, 12.8, -1.83], ["C", 1.22, 2, 6, 2.14, 2.29, 12.0, -2.03], ["Ta", 3.69, 8, 6, 2.17, 2.23, 11.1, 1.97], ["C", 3.67, 2, 6, 2.17, 2.29, 11.7, -1.93], ["Ta", "bulk", null, 6, 2.23, 2.23, 11.1, 2.01], ["C", "bulk", null, 6, 2.23, 2.23, 11.1, -2.01]]}, "r²SCAN_other_forms": [{"repeat_in_coincidence_cells": 2, "boundary_energy_J_m2": 2.48, "excess_volume_A3_per_A2": 0.42}, {"repeat_in_coincidence_cells": 1, "boundary_energy_J_m2": 2.532, "excess_volume_A3_per_A2": 0.51}], "r²SCAN_structure": {"about": "The relaxed bicrystal, in Cartesian Å. One boundary lies at z = 13.99, and the other at about 0.", "cell": [[7.055, 0.0, 0.0], [0.0, 7.055, 0.0], [1.371, -1.371, 27.978]], "atoms": ["Ta 3.88 4.58 0.93", "C 0.35 1.05 1.22", "C 5.97 3.90 1.41", "C 4.56 6.68 1.41", "C 3.20 2.49 1.41", "C 1.79 5.26 1.42", "Ta 1.13 3.19 1.51", "Ta 2.50 0.28 1.52", "Ta 5.26 1.83 1.52", "Ta 6.62 5.97 1.52", "C 1.06 3.17 3.62", "Ta 0.36 1.05 3.62", "C 2.47 0.35 3.62", "C 5.30 1.76 3.62", "C 6.70 6.00 3.63", "Ta 1.80 5.26 3.66", "Ta 5.95 3.91 3.66", "C 3.88 4.58 3.67", "Ta 4.55 6.64 3.67", "Ta 3.20 2.52 3.69", "Ta 6.69 5.99 5.82", "Ta 1.06 3.18 5.84", "Ta 5.30 1.77 5.84", "Ta 2.46 0.34 5.84", "C 3.18 2.46 5.87", "C 0.35 1.06 5.88", "C 6.00 3.88 5.90", "C 1.76 5.29 5.90", "C 4.59 6.70 5.90", "Ta 3.88 4.58 5.96", "Ta 3.18 2.47 8.03", "C 2.47 0.35 8.09", "C 5.29 1.76 8.09", "C 1.06 3.17 8.09", "C 6.70 6.00 8.11", "C 3.88 4.59 8.12", "Ta 4.59 -0.34 8.15", "Ta 1.75 5.28 8.15", "Ta 5.99 3.88 8.15", "Ta 7.42 1.06 8.17", "Ta 3.85 4.54 10.29", "Ta 2.50 0.41 10.32", "C 3.18 2.47 10.32", "Ta 1.10 3.14 10.33", "Ta 5.25 1.80 10.33", "C 7.41 1.06 10.36", "C 1.76 5.29 10.37", "C 4.59 -0.35 10.37", "Ta 6.70 6.00 10.37", "C 6.00 3.89 10.37", "Ta 7.48 1.08 12.46", "Ta 1.79 5.22 12.47", "Ta 4.55 -0.28 12.47", "Ta 5.92 3.86 12.48", "C 5.27 1.79 12.57", "C 3.86 4.57 12.57", "C 2.49 0.38 12.58", "C 1.08 3.16 12.58", "C 6.70 6.00 12.77", "Ta 3.18 2.48 13.06", "Ta 6.69 6.02 14.92", "C 3.16 2.49 15.20", "C 7.37 3.92 15.40", "C 4.59 5.34 15.40", "C 1.73 -0.36 15.40", "C 6.00 1.05 15.41", "Ta 1.02 1.71 15.50", "Ta 3.94 0.34 15.51", "Ta 2.38 4.64 15.51", "Ta 5.30 3.27 15.51", "C 1.05 1.79 17.61", "Ta 3.16 2.49 17.61", "C 2.45 4.60 17.61", "C 3.87 0.38 17.61", "C 5.27 3.20 17.62", "Ta 6.01 1.04 17.64", "Ta 7.36 3.94 17.65", "C 6.68 6.02 17.66", "Ta 4.63 5.34 17.66", "Ta 1.70 -0.36 17.68", "Ta 5.27 3.21 19.81", "Ta 1.04 1.78 19.83", "Ta 2.44 4.59 19.83", "Ta 3.87 0.38 19.83", "C 1.75 -0.33 19.86", "C 3.16 2.49 19.87", "C 7.39 3.90 19.89", "C 5.98 1.08 19.89", "C 4.57 5.31 19.89", "Ta 6.69 6.02 19.95", "Ta 1.74 -0.33 22.02", "C 3.86 0.37 22.08", "C 8.09 1.78 22.08", "C 2.45 4.61 22.08", "C 5.27 3.19 22.10", "C 6.68 -1.04 22.11", "Ta 4.56 5.31 22.14", "Ta 5.99 1.09 22.14", "Ta 7.39 3.91 22.14", "Ta 3.15 2.48 22.15", "Ta 6.73 -1.01 24.28", "Ta 3.80 0.34 24.31", "C 1.74 -0.33 24.31", "Ta 8.12 1.74 24.32", "Ta 2.42 4.64 24.32", "C 3.16 2.49 24.35", "C 5.97 1.08 24.35", "C 4.56 5.31 24.36", "Ta 5.26 3.20 24.36", "C 7.38 3.90 24.36", "Ta 3.13 2.41 26.45", "Ta 6.05 1.05 26.46", "Ta 4.49 5.34 26.46", "Ta 7.41 3.98 26.47", "C 2.42 4.63 26.56", "C 6.70 -1.01 26.56", "C 3.84 0.35 26.57", "C 8.11 1.76 26.57", "C 5.27 3.19 26.76", "Ta 1.73 -0.33 27.05"]}, "run_times": ["search for the boundary's low forms, on the learned potential NEP89 (in LAMMPS) and the learned potential PET-MAD, 2 runs: 523 to 728 s each on 16 vCPUs (AMD EPYC, Intel Xeon).", "r²SCAN relaxation of the bulk, in our DFT code (2 atoms): 16 s on 16 vCPUs (AMD EPYC).", "r²SCAN relaxation of one form of the boundary, with single points of it and of the perfect crystal, in our DFT code, 2 runs (120 to 126 atoms): 830 to 1,931 s each on 16 vCPUs (AMD EPYC, Intel Xeon).", "r²SCAN relaxation of one form of the boundary, with single points of it and of the perfect crystal, in our DFT code, 2 runs (130 to 260 atoms): 1,407 to 1,666 s each on 32 vCPUs (AMD EPYC).", "r²SCAN single points of the bicrystal and the perfect crystal, in our DFT code (120 atoms): 2,043 s on 32 vCPUs (Intel Xeon).", "search for the weakest cut, on the learned potential PET-MAD (120 atoms): 196 s on 16 vCPUs (AMD EPYC).", "r²SCAN relaxation and single point of the cleaved cell, in our DFT code (120 atoms): 1,169 s on 32 vCPUs (AMD EPYC).", "PBEsol relaxation of the bulk, in our DFT code (2 atoms): 16 s on 16 vCPUs (AMD EPYC).", "PBEsol single points of the bicrystal and the perfect crystal, in our DFT code (120 atoms): 31 s on one H100.", "PBEsol single point of the cleaved cell, in our DFT code (120 atoms): 66 s on one H100.", "RPBE relaxation of the bulk, in our DFT code (2 atoms): 18 s on 16 vCPUs (AMD EPYC).", "RPBE single points of the bicrystal and the perfect crystal, in our DFT code (120 atoms): 1,011 s on 16 vCPUs (Intel Xeon).", "RPBE single point of the cleaved cell, in our DFT code (120 atoms): 52 s on one H100.", "r²SCAN single points of the bicrystal and the perfect crystal, in our DFT code, 2 runs (126 to 260 atoms): 93 to 233 s each on one H100.", "search for the perfect crystal's weakest flat cut, on the learned potential PET-MAD (14 atoms): 17 s on 8 vCPUs (Intel Xeon).", "r²SCAN relaxation and single point of the cleaved cell, in our DFT code (14 atoms): 255 s on 8 vCPUs (Intel Xeon)."]}